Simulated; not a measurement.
{"what": "One F atom of 25 eV hits a free monolayer of h-BN, along the normal, as an ion from a plasma would", "aimed_at": "point 1 of an evenly scattered sequence", "series": "Other records change one of the energy, the projectile, the angle, the aim and the surface.", "method": "Born–Oppenheimer dynamics on r²SCAN forces from plane-wave PAW DFT in VASP, at a cutoff of 400 eV, with the PAW files B_GW, N_GW_new and F_GW_new, the Γ point, Gaussian smearing of 0.08 eV and no dipole correction. Our script moved the atoms by velocity Verlet, with a varying time step. The slab was relaxed in r²SCAN, to forces of 0.01 eV/Å, and starts at rest, with no thermal or zero-point motion. The F arrives as a neutral atom with 25 eV far from the surface, and stands for an ion that has been neutralised on its way in. It starts spin-polarised, and the total spin is free to change. Atoms over 8.1 Å to the side of the first contact have a weak friction, which takes up what would have spread sideways, unless the projectile has touched them or they're off their sites. Spin-polarised states are tried as atoms come loose. They're also tried every 70 steps while a bond is broken. From 294 fs on, up to 32 more trials come every four steps while a recoil of B, C, N, O, S, Se, Mo or W that has been torn from its bonds has no moment, or has come back with a high spin (when a lower one is tried), and up to 20 of them every ten steps while a bond is broken and there's no spin. A torn recoil counts as loose. If a trial's state is lower, and the atom or group that gains the moment is loose, that gets the difference back as motion, having been pulled back by too high a state. Otherwise the difference is lost. Whatever comes clear of the slab is taken out of the cell, and its energy is corrected for the rest of its way by calculating it and the slab apart. The run ends 60 fs after the last atom had 1 eV or was on its way out, or at a limit of time or steps. It goes on for up to 510 fs after the hardest collision while a halogen, or a projectile heavier than He, is driven in and most of the energy is potential, since it may then rebound. If a bond has changed, or the slab has gained or lost an atom, it's then relaxed with its back held, which is a sudden quench.", "surface": "The sheet has the bulk crystal's lattice, and hangs free. The cell is B₇₅N₇₅, over 406 Å², and 0.0 Å thick.", "known_errors": "This is one trajectory, and no yield or mean. The first collision changes smoothly with the aim and the energy, but what leaves and what damage stays can change wholly with a shift of a few tenths of an Å, as a real surface's vibrations would bring. The surface is undamaged, where one under a plasma is soon disordered. The electrons stay in their ground state, so an ion's neutralisation energy and any heating of the electrons are left out. Along the part of its path that lies no more than 1 Å outside the slab, Lindhard and Scharff's formula puts the projectile's loss to them at 1.0 eV (4% of its energy), which is only a rough guide for so slow an atom, and ignores the slab's gap, which should lessen it. The usual cells' sizes and frictions were tested with the learned potential NEP89 and a ZBL repulsion, on 780 impacts of Ar at 25 to 75 eV on 13 surfaces, against cells of about 800 to 1,500 atoms, which for the amorphous ones were wider but no deeper. The projectile's fate was the same in 97%, and the energy that it kept differed by a mean 0.4% of the impact's. Where either cell lost an atom off its top, both lost as many in about 70%. The counts of broken bonds differed by 28% of their mean. The sheet has no substrate, which would stiffen it, and could catch or send back what passes through. This sort of impact hasn't been checked against measurements.", "depths": "Depths count down from the host's top, which is the highest atom of its own elements in the slab at rest, outside any loose molecule, and are negative above that. Bonds are judged by distance.", "first_atoms_near_the_line_of_flight_in_r²SCAN": [{"atom": "B", "depth_Å": 0.0, "off_the_line_by_Å": 0.71, "bonded_to": "3 N", "its_shortest_bond_Å": 1.44, "Bader_charge_e": 2.21}, {"atom": "N", "depth_Å": 0.0, "off_the_line_by_Å": 0.73, "bonded_to": "3 B", "its_shortest_bond_Å": 1.44, "Bader_charge_e": -2.22}, {"atom": "N", "depth_Å": 0.0, "off_the_line_by_Å": 1.88, "bonded_to": "3 B", "its_shortest_bond_Å": 1.44, "Bader_charge_e": -2.22}, {"atom": "B", "depth_Å": 0.0, "off_the_line_by_Å": 1.89, "bonded_to": "3 N", "its_shortest_bond_Å": 1.44, "Bader_charge_e": 2.22}], "outcome_in_r²SCAN": "The F stays, and once relaxed lies 2.4 Å above the host's top, bonded to 1 B (1.43 Å). Nothing leaves within 449 fs. Once relaxed, the slab's remaining atoms are within 0.7 Å of their places, and no bond between them is broken or new.", "the_trajectory_in_r²SCAN": {"fs": 449, "steps": 242, "the_projectile's_greatest_depth_Å": 0.63, "its_closest_approaches_Å": {"B": 1.06, "N": 1.23}, "greatest_kinetic_energy_of_one_of_the_slab's_atoms_eV": {"B": {"in_the_trajectory": 6.7, "from_a_head-on_collision_of_two_free_atoms": 23.11}, "N": {"in_the_trajectory": 9.99, "from_a_head-on_collision_of_two_free_atoms": 24.43}}, "where_the_energy_is_at_the_end_eV": {"the_motion_of_all_that_left": 0.0, "the_motion_of_all_that_stayed": 7.1, "potential_energy": 6.67, "taken_up_by_friction": 11.37, "lost_by_the_total's_error": -0.14}, "some_steps": {"columns": ["fs", "the projectile's depth, Å", "its kinetic energy, eV", "its nearest atom, Å", "the slab's kinetic energy, eV", "the potential energy, eV"], "rows": [[0.6, -2.96, 25.46, "B 3.04", 0.0, -0.47], [4.5, -2.33, 25.75, "B 2.43", 0.01, -0.75], [8.4, -1.7, 25.58, "B 1.83", 0.06, -0.65], [12.4, -1.08, 19.17, "B 1.27", 0.65, 5.15], [15.1, -0.75, 9.06, "B 1.07", 4.02, 11.99], [20.8, -0.43, 1.07, "B 1.44", 15.72, 8.19], [49.5, 0.03, 0.9, "B 1.95", 7.98, 16.11], [76.5, 0.57, 0.19, "B 1.38", 12.55, 12.13], [134.2, -0.99, 0.55, "B 1.69", 10.44, 13.07], [226.3, -1.28, 0.59, "B 1.31", 9.51, 11.38], [303.9, -1.35, 0.74, "B 1.70", 11.91, 5.83], [416.8, -1.05, 0.23, "B 1.59", 7.43, 6.96]]}}, "the_hardest_collision": {"about": "The step with the greatest force on the projectile, before anything had left. Its potential energy counts from the slab at rest and the projectile far away, and is a single point in each method on r²SCAN's structures.", "fs": 15.1, "depth_Å": -0.75, "nearest_atom": "B", "distance_Å": 1.07, "r²SCAN_force_eV_per_Å": 39.1, "the_projectile's_kinetic_energy_eV": 9.06, "potential_energy_eV": {"r²SCAN": 11.99, "r²SCAN+rVV10": 11.9, "PBEsol": 10.99, "RPBE": 12.36}, "the_methods'_spread": "1.37 eV, which is 5% of the impact's energy"}, "afterwards": {"about": "The slab was relaxed in r²SCAN to forces of 0.04 eV/Å, which can leave a few tenths of an eV of strain. The lasting energy is that of this slab over the untouched slab's and the free projectile's. The other methods' are single points on r²SCAN's structures. One k-point couples the damage to its periodic images, so each method's value includes +0.02 eV, by which a shifted 2×2 mesh changes r²SCAN's on the same structures. Places are given less the layer's own drift and ripples.", "lasting_energy_eV (negative is downhill)": {"r²SCAN": -1.41, "r²SCAN+rVV10": -1.47, "PBEsol": -2.1, "RPBE": -1.64}, "methods_on_its_sign": "they agree", "net_moment_before_and_after_μB": [0.0, 1.0], "the_projectile's_place": "0.59 0.41 2.35"}, "starting_structure": {"about": "36 atoms at and beneath the first contact, relaxed in r²SCAN. All places are in Cartesian Å, with x and y from the aim, and z from the host's top. The line of flight crosses x = y = 0 at z = 2.00.", "cell": [[18.754, -10.828, 0.0], [0.0, 21.655, 0.0], [0.0, 0.0, 14.0]], "r²SCAN_gap_on_these_k-points_eV": 5.44, "atoms": ["B 0.60 0.39 0.00", "N -0.65 -0.33 0.00", "N 1.85 -0.33 0.00", "B -0.65 -1.77 0.00", "N 0.60 1.84 0.00", "B -1.90 0.39 0.00", "B 1.85 -1.77 0.00", "N 0.60 -2.50 0.00", "B -0.65 2.56 0.00", "N -1.90 1.84 0.00", "B 3.10 0.39 0.00", "N -1.90 -2.50 0.00", "B 1.85 2.56 0.00", "N -3.15 -0.33 0.00", "N 3.10 1.84 0.00", "B -3.15 -1.77 0.00", "N 3.10 -2.50 0.00", "B 0.60 -3.94 0.00", "N -0.65 4.00 0.00", "B -3.15 2.56 0.00", "N 4.35 -0.33 0.00", "B -1.90 -3.94 0.00", "N 1.85 4.00 0.00", "B -4.40 0.39 0.00", "B 4.35 -1.77 0.00", "N -0.65 -4.66 0.00", "B 0.60 4.72 0.00", "N -4.40 1.84 0.00", "B 3.10 -3.94 0.00", "N 1.85 -4.66 0.00", "B 4.35 2.56 0.00", "N -4.40 -2.50 0.00", "B -1.90 4.72 0.00", "N -3.15 4.00 0.00", "B 5.60 0.39 0.00", "N -3.15 -4.66 0.00"]}, "run_times": ["r²SCAN relaxation in VASP (150 atoms): 1,069 s on 32 vCPUs (AMD EPYC).", "single points of a free atom or molecule in VASP, in several spin states (r²SCAN) (1 atoms): 80 s on 16 vCPUs (AMD EPYC).", "a leg of a r²SCAN trajectory in VASP, 10 runs (151 atoms): 3,076 to 7,665 s each on 32 vCPUs (AMD EPYC, Intel Xeon).", "single points in VASP (r²SCAN, r²SCAN+rVV10, PBEsol, RPBE), 3 runs (150 to 151 atoms): 364 to 781 s each on 32 vCPUs (AMD EPYC, Intel Xeon).", "single points of a free atom or molecule in VASP, in several spin states (r²SCAN, r²SCAN+rVV10, PBEsol, RPBE) (1 atoms): 267 s on 16 vCPUs (AMD EPYC).", "r²SCAN relaxation in VASP, after an impact (151 atoms): 5,194 s on 32 vCPUs (Intel Xeon).", "single point in VASP (r²SCAN), 2 runs (150 to 151 atoms): 691 to 1,518 s each on 32 vCPUs (AMD EPYC).", "r²SCAN single point in VASP, with Bader's charges by critic2 (150 atoms): 297 s on 32 vCPUs (Intel Xeon)."]}